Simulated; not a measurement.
{"material": "I4/mmm Ba₂ZnN₂(101) on P4mm PbTiO₃(100)", "family": "junctions of semiconductors and insulators", "design": {"substrate": "PbTiO3", "film": "Ba2ZnN2", "fit": 1}, "method": "One abrupt interface between two stoichiometric slabs in vacuum, at 0 K, with the film strained to the substrate. Indices are on the axes of each space group's standard setting. Each crystal was relaxed beforehand in r²SCAN+rVV10 in VASP. The learned potential PET-MAD ranked its faces and endings, and with D3 chose the arrangement, and but for magnetic metals and some other magnets set the film's thinning and inner displacements and each slab's far face, which DFT holds as they are. r²SCAN+rVV10 in our DFT code (PAW, 480 eV, dipole correction) relaxed up to 6 Å on each side of the interface, and the same atoms of each slab alone, for up to three pairs of endings. The values are those of the pair with the highest work of separation less the cost of its two cuts, which is the potential's less what the bare slabs gain in DFT. Band edges are those of the unstrained bulk crystals in HSE06, plus any spin–orbit shift from r²SCAN in VASP, lined up by the atoms' potentials in each slab's middle, and followed to the interface along any field there.", "check_against_measurements": {"summary": "The valence offsets were compared with published measurements on 103 pairs, whatever face was measured, and the conduction offsets on 40, many of them derived from measured gaps. They were 0.91 and 0.93 eV off (root mean square). Half of the valence offsets were within 0.38 eV, but 19 missed by over 1 eV, and the worst by 3.9 eV. Sorted afterwards, those with a face that is said to be made neutral by a partly filled plane, or with a warning of a field, did no better than predicting no change, and those with a gap of over 6 eV were about 1.2 eV off. The work and the dipole are unchecked. About a fifth of the library was added after this comparison: most of its magnets, ordered alloys and semimetals, every crystal of over 24 atoms, and those with Pr, Nd or a noble gas.", "properties": {"valence offset": {"bar": "missed, with a mean error in a change of 0.92 eV, against a bar of 0.35 and 1.76 for predicting no change", "least_change_taken_as_resolved": "0.95 eV"}, "conduction offset": {"bar": "missed, with a mean error in a change of 0.70 eV, against a bar of 0.35 and 1.42 for predicting no change", "least_change_taken_as_resolved": "0.95 eV"}}}, "known_limit": "Our DFT code often warns that a k-mesh, which is shifted off Γ, lacks the crystal's symmetry. For 107 bulk crystals with that warning, the HSE06 gaps were within 0.1 eV of VASP's. Its effect on the slabs is untested.", "warnings": ["Nothing tests how far the two crystals would react in time, or whether this interface could be grown. Other faces, endings or oxygen contents can give very different values."], "caution": "Some of these results are doubtful; see the notes after them.", "substrate": {"formula": "PbTiO3", "space_group": "P4mm", "lattice_lengths_A": [3.895, 3.895, 4.133], "face": "(100)", "cells_in_the_ending": 1, "outer_planes_before_relaxing": "TiO₂, PbO at 1.9 Å", "on_the_relaxed_bare_face": "each element's outermost atom lies at a depth of 0.0 Å for O, 0.2 Å for Ti and 1.8 Å for Pb", "hse06_gap_eV": 2.86, "r2scan_rvv10_gap_without_spin_orbit_coupling_eV": 2.0, "spin_orbit_coupling_included": true, "bare_ionisation_energy_eV": 6.14, "bare_electron_affinity_eV": 3.28}, "film": {"formula": "Ba2ZnN2", "space_group": "I4/mmm", "lattice_lengths_A": [4.146, 4.146, 12.914], "face": "(101)", "cells_in_the_ending": 1, "outer_planes_before_relaxing": "Ba, N at 0.8 Å, Zn at 1.4 Å, N at 1.9 Å", "on_the_relaxed_bare_face": "each element's outermost atom lies at a depth of 0.0 Å for Ba, 1.1 Å for N and 1.2 Å for Zn", "note": "The lattice lengths are the unstrained crystal's, and the bare levels the strained film's.", "hse06_gap_eV": 1.18, "r2scan_rvv10_gap_without_spin_orbit_coupling_eV": 0.67, "spin_orbit_coupling_included": true, "bare_ionisation_energy_eV": 1.86, "bare_electron_affinity_eV": 0.68}, "fit": "3 cells of Ba₂ZnN₂(101) on 5 of PbTiO₃(100), with [13-1] along [02-1], in 80.5 Å² and 215 atoms; the film is strained by +0.3% and −4.9% in the plane and +3.1% along its normal", "values": {"valence_offset_eV": 1.64, "conduction_offset_eV": -0.04, "work_of_separation_J_per_m2": 1.67, "shortest_distance_across_A": 1.81, "interface_dipole_eV": -2.64, "alignment": "between types I and II, as the two conduction edges are nearly level"}, "standard_errors": {}, "definitions": {"valence_offset_eV": "The film's valence edge less the substrate's.", "conduction_offset_eV": "The film's conduction edge less the substrate's.", "work_of_separation_J_per_m2": "The energy to part the interface into two relaxed slabs, with the film still strained.", "shortest_distance_across_A": "The shortest distance between an atom of the substrate and one of the film.", "interface_dipole_eV": "How far joining raises the film's levels against the substrate's, from where a common vacuum level puts them."}, "search": ["the learned potential PET-MAD, with D3's dispersion, relaxed 32 placings of 2 pairs of endings, and has a work of separation of 1.64 J/m² for this one", "PbTiO₃ ends, before relaxing and in one cell of its face, in TiO₂, PbO at 1.9 Å", "Ba₂ZnN₂ ends, before relaxing and in one cell of its face, in Ba, N at 0.8 Å, Zn at 1.4 Å, N at 1.9 Å"], "other_endings": ["in the same DFT with PbTiO₃ ending in PbO, TiO₂ at 1.9 Å, which ranks 0.87 J/m² behind: valence offset +1.04 eV, conduction offset −0.63 eV, dipole −2.23 eV and work of separation 0.81 J/m², with a bare ionisation energy of 5.13 eV for PbTiO₃ and N–Pb nearest across (its joined cell's furthest atom, of Pb, moved 0.81 Å)"], "bonding": "shortest distance across 1.81 Å (N–Ti, the film's atom first); contacts within 1.17 times their covalent radii and 0.7 Å of both atoms' shortest: N–Ti 2.5 per nm² at 1.81–1.84 Å, Ba–O 14.9 per nm² at 2.60–3.10 Å", "structure": {"cell_A": [[-7.791, 4.133, 0.0], [-3.895, -8.266, 0.0], [0.0, 0.0, 56.0]], "symbols": "Pb O Ti O O Pb O Ti O O Pb O Ti O O Pb O Ti O O Pb O Ti O O Pb O Ti O O Pb O Ti O O Pb O Ti O O Pb O Ti O O Pb O Ti O O Pb O Ti O O Pb O Ti O O Pb O Ti O O Pb O Ti O O Pb O Ti O O Pb O Ti O O Pb O Ti O O Pb O Ti O O Pb O Ti O O Pb O Ti O O Pb O Ti O O Pb O Ti O O Pb O Ti O O Pb O Ti O O Pb O Ti O O Ba N Zn N Ba Ba N Zn N Ba Ba N Zn N Ba Ba N Zn N Ba Ba N Zn N Ba Ba N Zn N Ba Ba N Zn N Ba Ba N Zn N Ba Ba N Zn N Ba Ba N Zn N Ba Ba N Zn N Ba Ba N Zn N Ba Ba N Zn N Ba Ba N Zn N Ba Ba N Zn N Ba Ba N Zn N Ba Ba N Zn N Ba Ba N Zn N Ba", "substrate_atoms": 125, "positions_from_the_learned_potential_A": [[-7.78, -4.31, 6.71], [-5.85, -1.55, 6.7], [-5.84, -1.92, 8.55], [-5.85, -3.69, 8.56], [-7.79, -1.55, 8.58], [-7.78, -4.15, 10.57], [-5.85, -1.57, 10.55], [-5.84, -1.9, 12.48], [-5.84, -3.69, 12.48], [-7.79, -1.59, 12.48], [-7.79, -4.12, 14.43], [-5.84, -1.59, 14.43], [-5.84, -1.9, 16.38], [-5.84, -3.69, 16.38], [-7.79, -1.59, 16.38], [-7.79, -4.12, 18.33], [-5.84, -1.59, 18.33], [-5.81, -1.91, 20.29], [-5.89, -3.71, 20.3], [-7.79, -1.56, 20.28], [-7.73, -3.94, 21.98], [-5.86, -1.59, 22.17], [-5.88, -2.31, 24.83], [-5.72, -3.95, 24.1], [-7.72, -1.63, 24.42], [-7.78, -0.17, 6.71], [-5.85, 2.58, 6.7], [-5.84, 2.21, 8.55], [-5.85, 0.44, 8.56], [-7.79, 2.58, 8.58], [-7.78, -0.01, 10.57], [-5.85, 2.56, 10.55], [-5.84, 2.23, 12.48], [-5.84, 0.44, 12.48], [-7.79, 2.54, 12.48], [-7.79, 0.02, 14.43], [-5.84, 2.54, 14.43], [-5.84, 2.23, 16.38], [-5.84, 0.44, 16.38], [-7.79, 2.54, 16.38], [-7.79, 0.02, 18.33], [-5.84, 2.54, 18.33], [-5.84, 2.24, 20.24], [-5.86, 0.48, 20.28], [-7.79, 2.57, 20.32], [-7.59, -0.03, 22.27], [-5.81, 2.53, 22.26], [-5.82, 2.53, 24.06], [-5.78, 0.81, 24.61], [-7.74, 2.64, 24.39], [-3.89, -4.31, 6.71], [-1.95, -1.55, 6.7], [-1.94, -1.92, 8.55], [-1.95, -3.69, 8.56], [-3.9, -1.55, 8.58], [-3.89, -4.15, 10.57], [-1.95, -1.57, 10.55], [-1.95, -1.9, 12.48], [-1.95, -3.69, 12.48], [-3.9, -1.59, 12.48], [-3.9, -4.12, 14.43], [-1.95, -1.59, 14.43], [-1.95, -1.9, 16.38], [-1.95, -3.69, 16.38], [-3.9, -1.59, 16.38], [-3.9, -4.12, 18.33], [-1.95, -1.59, 18.33], [-1.97, -1.93, 20.31], [-1.94, -3.7, 20.3], [-3.89, -1.61, 20.25], [-3.75, -3.82, 22.67], [-2.02, -1.56, 22.25], [-2.0, -1.84, 24.62], [-1.9, -3.69, 24.37], [-4.02, -1.67, 24.36], [-3.89, -0.17, 6.71], [-5.85, -5.68, 6.7], [-5.84, -6.05, 8.55], [-1.95, 0.44, 8.56], [-7.79, -5.69, 8.58], [-3.89, -0.01, 10.57], [-5.85, -5.71, 10.55], [-5.84, -6.04, 12.48], [-1.95, 0.44, 12.48], [-7.79, -5.72, 12.48], [-3.9, 0.02, 14.43], [-5.84, -5.72, 14.43], [-5.84, -6.04, 16.38], [-1.95, 0.44, 16.38], [-7.79, -5.72, 16.38], [-3.9, 0.02, 18.33], [-5.84, -5.72, 18.33], [-5.81, -6.05, 20.22], [-1.93, 0.45, 20.25], [-7.8, -5.68, 20.27], [-3.98, -0.15, 22.46], [-5.92, -5.84, 22.17], [-5.95, -5.91, 23.94], [-1.99, 0.53, 24.31], [-7.73, -5.69, 24.41], [-7.78, 3.96, 6.71], [-9.74, -1.55, 6.7], [-9.73, -1.92, 8.55], [-9.74, -3.69, 8.56], [-3.9, -5.69, 8.58], [-7.78, 4.12, 10.57], [-9.74, -1.57, 10.55], [-9.74, -1.9, 12.48], [-9.74, -3.69, 12.48], [-3.9, -5.72, 12.48], [-3.9, -8.25, 14.43], [-9.74, -1.59, 14.43], [-9.74, -1.9, 16.38], [-9.74, -3.69, 16.38], [-3.9, -5.72, 16.38], [-3.9, -8.25, 18.33], [-9.74, -1.59, 18.33], [-9.77, -1.86, 20.23], [-9.68, -3.65, 20.3], [-3.88, -5.76, 20.28], [-0.24, -0.03, 22.24], [-9.59, -1.63, 22.25], [-9.65, -1.87, 24.01], [-9.68, -3.66, 24.35], [-3.77, -5.77, 24.23], [-10.82, -3.78, 49.3], [-3.72, -5.87, 48.2], [-4.21, -4.16, 48.08], [-8.6, -3.82, 47.69], [-9.37, -1.57, 46.59], [-6.5, 3.25, 45.35], [-3.33, -6.96, 44.52], [-3.81, -5.3, 43.96], [-8.18, -5.11, 43.23], [-8.96, -2.8, 42.58], [-2.2, -3.45, 41.28], [-10.76, -3.9, 40.62], [-3.45, -6.46, 39.89], [-3.93, -4.89, 39.16], [-8.59, -3.95, 38.51], [-9.63, -0.48, 37.21], [-6.5, 3.2, 36.55], [-10.87, -3.48, 35.82], [-3.56, -6.05, 35.09], [-4.33, -3.73, 34.44], [-9.26, -1.64, 33.14], [-2.24, -3.46, 32.48], [-10.51, -4.64, 31.75], [-11.05, -2.99, 31.23], [-3.91, -4.86, 30.34], [-8.73, -2.53, 28.79], [-9.75, -0.14, 28.63], [-6.1, 2.35, 28.12], [-10.37, -4.22, 28.11], [-3.93, -7.63, 26.1], [-6.92, -2.41, 49.3], [-7.61, -0.36, 48.2], [-8.1, 1.35, 48.08], [-4.7, -2.44, 47.69], [-5.47, -0.19, 46.59], [-6.5, -3.64, 45.35], [-7.22, -1.45, 44.52], [-7.71, 0.21, 43.96], [-4.29, -3.73, 43.23], [-5.06, -1.42, 42.58], [-6.1, 2.06, 41.28], [-6.87, -2.53, 40.62], [-7.34, -0.95, 39.89], [-7.82, 0.62, 39.16], [-4.7, -2.58, 38.51], [-5.73, 0.9, 37.21], [-6.5, -3.68, 36.55], [-6.98, -2.11, 35.82], [-7.46, -0.54, 35.09], [-8.23, 1.78, 34.44], [-5.37, -0.26, 33.14], [-6.14, 2.05, 32.48], [-6.62, -3.26, 31.75], [-7.02, -1.68, 30.99], [-7.85, 0.67, 30.44], [-5.02, -1.55, 29.17], [-5.75, 0.6, 28.37], [-5.93, -4.34, 27.26], [-6.01, -2.56, 26.62], [-7.65, 0.22, 26.25], [-3.03, -1.03, 49.3], [-3.72, 1.02, 48.2], [-8.1, -5.54, 48.08], [-0.81, -1.07, 47.69], [-5.47, -7.08, 46.59], [-2.6, -2.26, 45.35], [-3.33, -0.07, 44.52], [-3.81, 1.59, 43.96], [-8.18, 1.78, 43.23], [-1.17, -0.04, 42.58], [-6.1, -4.83, 41.28], [-2.97, -1.15, 40.62], [-3.45, 0.43, 39.89], [-3.93, 2.0, 39.16], [-0.8, -1.2, 38.51], [-5.73, -5.99, 37.21], [-2.61, -2.31, 36.55], [-3.08, -0.73, 35.82], [-3.56, 0.84, 35.09], [-8.23, -5.11, 34.44], [-5.37, -7.15, 33.14], [-6.14, -4.84, 32.48], [-2.72, -1.89, 31.75], [-3.19, -0.29, 31.05], [-3.92, 2.05, 30.36], [-1.05, 0.14, 29.26], [-5.91, -5.96, 28.08], [-2.36, -2.89, 27.59], [-1.99, -1.53, 26.42], [-3.81, 0.61, 26.33]], "relaxed_positions_A": [[-7.78, -4.31, 6.71], [-5.85, -1.55, 6.7], [-5.84, -1.92, 8.55], [-5.85, -3.69, 8.56], [-7.79, -1.55, 8.58], [-7.78, -4.15, 10.57], [-5.85, -1.57, 10.55], [-5.84, -1.9, 12.48], [-5.84, -3.69, 12.48], [-7.79, -1.59, 12.48], [-7.79, -4.12, 14.43], [-5.84, -1.59, 14.43], [-5.84, -1.9, 16.38], [-5.84, -3.69, 16.38], [-7.79, -1.59, 16.38], [-7.79, -4.12, 18.33], [-5.84, -1.59, 18.33], [-5.81, -1.91, 20.3], [-5.89, -3.7, 20.31], [-7.79, -1.57, 20.28], [-7.71, -3.93, 22.03], [-5.87, -1.6, 22.18], [-5.88, -2.28, 24.78], [-5.76, -3.93, 24.08], [-7.75, -1.64, 24.39], [-7.78, -0.17, 6.71], [-5.85, 2.58, 6.7], [-5.84, 2.21, 8.55], [-5.85, 0.44, 8.56], [-7.79, 2.58, 8.58], [-7.78, -0.01, 10.57], [-5.85, 2.56, 10.55], [-5.84, 2.23, 12.48], [-5.84, 0.44, 12.48], [-7.79, 2.54, 12.48], [-7.79, 0.02, 14.43], [-5.84, 2.54, 14.43], [-5.84, 2.23, 16.38], [-5.84, 0.44, 16.38], [-7.79, 2.54, 16.38], [-7.79, 0.02, 18.33], [-5.84, 2.54, 18.33], [-5.83, 2.23, 20.25], [-5.86, 0.47, 20.27], [-7.78, 2.56, 20.31], [-7.6, -0.03, 22.3], [-5.82, 2.52, 22.26], [-5.81, 2.5, 24.06], [-5.79, 0.76, 24.56], [-7.74, 2.61, 24.38], [-3.89, -4.31, 6.71], [-1.95, -1.55, 6.7], [-1.94, -1.92, 8.55], [-1.95, -3.69, 8.56], [-3.9, -1.55, 8.58], [-3.89, -4.15, 10.57], [-1.95, -1.57, 10.55], [-1.95, -1.9, 12.48], [-1.95, -3.69, 12.48], [-3.9, -1.59, 12.48], [-3.9, -4.12, 14.43], [-1.95, -1.59, 14.43], [-1.95, -1.9, 16.38], [-1.95, -3.69, 16.38], [-3.9, -1.59, 16.38], [-3.9, -4.12, 18.33], [-1.95, -1.59, 18.33], [-1.96, -1.93, 20.31], [-1.94, -3.7, 20.29], [-3.89, -1.61, 20.26], [-3.78, -3.81, 22.64], [-2.0, -1.59, 22.25], [-1.98, -1.9, 24.6], [-1.89, -3.75, 24.37], [-3.99, -1.7, 24.32], [-3.89, -0.17, 6.71], [-5.85, -5.68, 6.7], [-5.84, -6.05, 8.55], [-1.95, 0.44, 8.56], [-7.79, -5.69, 8.58], [-3.89, -0.01, 10.57], [-5.85, -5.71, 10.55], [-5.84, -6.04, 12.48], [-1.95, 0.44, 12.48], [-7.79, -5.72, 12.48], [-3.9, 0.02, 14.43], [-5.84, -5.72, 14.43], [-5.84, -6.04, 16.38], [-1.95, 0.44, 16.38], [-7.79, -5.72, 16.38], [-3.9, 0.02, 18.33], [-5.84, -5.72, 18.33], [-5.81, -6.05, 20.23], [-1.93, 0.45, 20.25], [-7.8, -5.69, 20.26], [-3.96, -0.15, 22.44], [-5.93, -5.83, 22.18], [-5.94, -5.9, 23.95], [-1.99, 0.54, 24.29], [-7.74, -5.7, 24.41], [-7.78, 3.96, 6.71], [-9.74, -1.55, 6.7], [-9.73, -1.92, 8.55], [-9.74, -3.69, 8.56], [-3.9, -5.69, 8.58], [-7.78, 4.12, 10.57], [-9.74, -1.57, 10.55], [-9.74, -1.9, 12.48], [-9.74, -3.69, 12.48], [-3.9, -5.72, 12.48], [-3.9, -8.25, 14.43], [-9.74, -1.59, 14.43], [-9.74, -1.9, 16.38], [-9.74, -3.69, 16.38], [-3.9, -5.72, 16.38], [-3.9, -8.25, 18.33], [-9.74, -1.59, 18.33], [-9.77, -1.87, 20.24], [-9.7, -3.65, 20.3], [-3.89, -5.76, 20.27], [-0.21, -0.03, 22.25], [-9.61, -1.62, 22.24], [-9.68, -1.86, 24.01], [-9.71, -3.65, 24.32], [-3.8, -5.77, 24.23], [-10.81, -3.75, 49.3], [-3.71, -5.83, 48.21], [-4.2, -4.12, 48.08], [-8.59, -3.78, 47.7], [-9.36, -1.53, 46.6], [-6.49, 3.29, 45.35], [-3.32, -6.92, 44.52], [-3.8, -5.26, 43.97], [-8.18, -5.07, 43.23], [-8.95, -2.76, 42.58], [-2.19, -3.42, 41.28], [-10.75, -3.87, 40.62], [-3.44, -6.42, 39.9], [-3.92, -4.85, 39.16], [-8.58, -3.92, 38.51], [-9.62, -0.44, 37.21], [-6.49, 3.24, 36.55], [-10.87, -3.45, 35.83], [-3.55, -6.01, 35.09], [-4.32, -3.7, 34.44], [-9.26, -1.6, 33.14], [-2.23, -3.43, 32.48], [-10.5, -4.61, 31.76], [-11.03, -2.95, 31.21], [-3.9, -4.81, 30.34], [-8.74, -2.57, 28.91], [-9.69, -0.16, 28.61], [-6.09, 2.34, 28.07], [-10.4, -4.24, 28.13], [-3.93, -7.66, 26.07], [-6.91, -2.37, 49.3], [-7.6, -0.32, 48.21], [-8.09, 1.39, 48.08], [-4.7, -2.41, 47.7], [-5.46, -0.15, 46.6], [-6.49, -3.6, 45.35], [-7.22, -1.41, 44.52], [-7.7, 0.25, 43.97], [-4.28, -3.69, 43.23], [-5.05, -1.38, 42.58], [-6.09, 2.09, 41.28], [-6.86, -2.49, 40.62], [-7.33, -0.91, 39.9], [-7.81, 0.66, 39.16], [-4.69, -2.54, 38.51], [-5.72, 0.94, 37.21], [-6.49, -3.65, 36.55], [-6.97, -2.07, 35.83], [-7.45, -0.5, 35.09], [-8.22, 1.81, 34.44], [-5.36, -0.22, 33.14], [-6.13, 2.08, 32.48], [-6.61, -3.23, 31.76], [-7.04, -1.64, 31.02], [-7.83, 0.73, 30.43], [-5.02, -1.53, 29.19], [-5.72, 0.6, 28.37], [-5.94, -4.3, 27.21], [-5.97, -2.51, 26.58], [-7.64, 0.16, 26.27], [-3.02, -0.99, 49.3], [-3.71, 1.06, 48.21], [-8.09, -5.5, 48.08], [-0.8, -1.03, 47.7], [-5.46, -7.04, 46.6], [-2.59, -2.22, 45.35], [-3.32, -0.03, 44.52], [-3.8, 1.63, 43.97], [-8.18, 1.82, 43.23], [-1.16, -0.0, 42.58], [-6.09, -4.79, 41.28], [-2.96, -1.11, 40.62], [-3.44, 0.47, 39.9], [-3.92, 2.04, 39.16], [-0.79, -1.16, 38.51], [-5.72, -5.95, 37.21], [-2.6, -2.27, 36.55], [-3.07, -0.69, 35.83], [-3.55, 0.88, 35.09], [-8.22, -5.07, 34.44], [-5.36, -7.11, 33.14], [-6.13, -4.81, 32.48], [-2.71, -1.85, 31.76], [-3.19, -0.27, 31.02], [-3.92, 2.11, 30.34], [-1.07, 0.16, 29.26], [-5.93, -5.92, 28.05], [-2.38, -2.91, 27.58], [-1.98, -1.56, 26.4], [-3.81, 0.56, 26.31]], "largest_force_eV_per_A": 0.044}, "notes_on_the_results": {"warnings": ["In the slab of Ba₂ZnN₂, the elements' potentials have shifted from the bulk's by amounts that differ by 0.28 eV, and their mean places its edges.", "The joined cell has rearranged, moving an atom of Ba in Ba₂ZnN₂ by 1.7 Å, and another search could end elsewhere."]}, "run_times": ["structure search with the learned potential PET-MAD and D3 (215 atoms): 814 s on 16 vCPUs (AMD EPYC).", "r²SCAN+rVV10 potentials and edges of a bulk crystal in our DFT code, 2 runs (5 atoms): 4 to 5 s each on 16 vCPUs (AMD EPYC).", "HSE06 band edges of a bulk crystal in our DFT code, 2 runs (5 atoms): 9 to 10 s each on 16 vCPUs (AMD EPYC, Intel Xeon).", "r²SCAN+rVV10 relaxation of a slab in our DFT code, 5 runs (90 to 215 atoms): 64 to 1,881 s each on 16 vCPUs (AMD EPYC, Intel Xeon).", "r²SCAN+rVV10 single point of a slab in our DFT code, 5 runs (90 to 215 atoms): 53 to 286 s each on 16 vCPUs (AMD EPYC)."]}